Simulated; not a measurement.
{"material": "P6₃/mmc BN(0001) on I4/mcm BaTe₂(100)", "family": "junctions of semiconductors and insulators", "design": {"substrate": "BaTe2", "film": "BN", "fit": 1}, "method": "One abrupt interface between two stoichiometric slabs in vacuum, at 0 K, with the film strained to the substrate. Indices are on the axes of each space group's standard setting. Each crystal was relaxed beforehand in r²SCAN+rVV10 in VASP. The learned potential PET-MAD ranked its faces and endings, and with D3 chose the arrangement, and but for magnetic metals and some other magnets set the film's thinning and inner displacements and each slab's far face, which DFT holds as they are. r²SCAN+rVV10 in our DFT code (PAW, 480 eV, dipole correction) relaxed up to 6 Å on each side of the interface, and the same atoms of each slab alone, for up to three pairs of endings. The values are those of the pair with the highest work of separation less the cost of its two cuts, which is the potential's less what the bare slabs gain in DFT. Band edges are those of the unstrained bulk crystals in HSE06, plus any spin–orbit shift from r²SCAN in VASP, lined up by the atoms' potentials in each slab's middle, and followed to the interface along any field there.", "check_against_measurements": {"summary": "The valence offsets were compared with published measurements on 103 pairs, whatever face was measured, and the conduction offsets on 40, many of them derived from measured gaps. They were 0.91 and 0.93 eV off (root mean square). Half of the valence offsets were within 0.38 eV, but 19 missed by over 1 eV, and the worst by 3.9 eV. Sorted afterwards, those with a face that is said to be made neutral by a partly filled plane, or with a warning of a field, did no better than predicting no change, and those with a gap of over 6 eV were about 1.2 eV off. The work and the dipole are unchecked. About a fifth of the library was added after this comparison: most of its magnets, ordered alloys and semimetals, every crystal of over 24 atoms, and those with Pr, Nd or a noble gas.", "properties": {"valence offset": {"bar": "missed, with a mean error in a change of 0.92 eV, against a bar of 0.35 and 1.76 for predicting no change", "least_change_taken_as_resolved": "0.95 eV"}, "conduction offset": {"bar": "missed, with a mean error in a change of 0.70 eV, against a bar of 0.35 and 1.42 for predicting no change", "least_change_taken_as_resolved": "0.95 eV"}}}, "warnings": ["Nothing tests how far the two crystals would react in time, or whether this interface could be grown. Other faces, endings or oxygen contents can give very different values."], "substrate": {"formula": "BaTe2", "space_group": "I4/mcm", "lattice_lengths_A": [7.206, 7.206, 8.941], "face": "(100)", "cells_in_the_ending": 1, "outer_planes_before_relaxing": "Te₂, Ba₂ at 1.0 Å, Te₂ at 2.0 Å", "on_the_relaxed_bare_face": "each element's outermost atom lies at a depth of 0.0 Å for Te and 1.1 Å for Ba", "hse06_gap_eV": 1.08, "r2scan_rvv10_gap_without_spin_orbit_coupling_eV": 0.75, "spin_orbit_coupling_included": true, "bare_ionisation_energy_eV": 4.42, "bare_electron_affinity_eV": 3.34}, "film": {"formula": "BN", "space_group": "P6_3/mmc", "lattice_lengths_A": [2.502, 2.502, 6.471], "face": "(0001)", "cells_in_the_ending": 1, "outer_planes_before_relaxing": "BN, BN at 3.2 Å", "on_the_relaxed_bare_face": "each element's outermost atom lies at a depth of 0.0 Å for B and 0.0 Å for N", "note": "The lattice lengths are the unstrained crystal's, and the bare levels the strained film's.", "hse06_gap_eV": 5.52, "r2scan_rvv10_gap_without_spin_orbit_coupling_eV": 4.72, "spin_orbit_coupling_included": false, "bare_ionisation_energy_eV": 6.55, "bare_electron_affinity_eV": 1.03}, "fit": "12 cells of BN(0001) on 1 of BaTe₂(100), with [1-210] along [010], in 64.4 Å² and 186 atoms; the film is strained by +3.1% and −4.0% in the plane and +0.4% along its normal", "values": {"valence_offset_eV": -2.41, "conduction_offset_eV": 2.03, "work_of_separation_J_per_m2": 0.24, "shortest_distance_across_A": 3.58, "interface_dipole_eV": -0.28, "alignment": "straddling (type I), with the lower conduction edge in BaTe₂ and the higher valence edge in BaTe₂"}, "standard_errors": {}, "definitions": {"valence_offset_eV": "The film's valence edge less the substrate's.", "conduction_offset_eV": "The film's conduction edge less the substrate's.", "work_of_separation_J_per_m2": "The energy to part the interface into two relaxed slabs, with the film still strained.", "shortest_distance_across_A": "The shortest distance between an atom of the substrate and one of the film.", "interface_dipole_eV": "How far joining raises the film's levels against the substrate's, from where a common vacuum level puts them."}, "search": ["the learned potential PET-MAD, with D3's dispersion, relaxed 32 placings, and has a work of separation of 0.24 J/m² for this one", "BaTe₂ ends, before relaxing and in one cell of its face, in Te₂, Ba₂ at 1.0 Å, Te₂ at 2.0 Å", "BN ends, before relaxing and in one cell of its face, in BN, BN at 3.2 Å"], "other_endings": [], "bonding": "shortest distance across 3.58 Å (B–Te, the film's atom first); contacts within 1.17 times their covalent radii and 0.7 Å of both atoms' shortest: none", "structure": {"cell_A": [[7.206, 0.0, 0.0], [0.0, 8.941, 0.0], [0.0, 0.0, 57.6]], "symbols": "Te Te Ba Ba Te Te Te Te Ba Ba Te Te Te Te Ba Ba Te Te Te Te Ba Ba Te Te Te Te Ba Ba Te Te Te Te Ba Ba Te Te Te Te Ba Ba Te Te B N B N B N B N B N B N B N B N B N B N B N B N B N B N B N B N B N B N B N B N B N B N B N B N B N B N B N B N B N B N B N B N B N B N B N B N B N B N B N B N B N B N B N B N B N B N B N B N B N B N B N B N B N B N B N B N B N B N B N B N B N B N B N B N B N B N B N B N B N B N B N B N", "substrate_atoms": 42, "positions_from_the_learned_potential_A": [[4.72, 4.47, 6.94], [2.49, 0.01, 6.94], [7.21, 2.24, 8.1], [0.0, 6.71, 8.09], [2.7, 4.47, 8.85], [4.51, 8.94, 8.85], [0.95, 8.94, 10.59], [6.25, 4.48, 10.6], [3.6, 6.71, 11.57], [3.6, 2.23, 11.57], [6.22, 8.94, 12.58], [0.99, 4.47, 12.58], [4.59, 4.47, 14.21], [2.62, 0.0, 14.21], [0.0, 2.24, 15.2], [0.0, 6.71, 15.2], [2.62, 4.47, 16.19], [4.59, 0.0, 16.19], [0.99, 0.0, 17.81], [6.22, 4.47, 17.81], [3.6, 6.71, 18.8], [3.6, 2.24, 18.8], [6.22, 0.0, 19.79], [0.99, 4.47, 19.79], [4.59, 4.47, 21.42], [2.62, 0.0, 21.42], [0.0, 2.24, 22.4], [0.0, 6.71, 22.4], [2.62, 4.47, 23.39], [4.59, 0.0, 23.39], [0.99, 0.0, 25.02], [6.22, 4.47, 25.02], [3.6, 6.71, 26.05], [3.6, 2.24, 26.05], [6.25, 0.01, 27.0], [0.95, 4.47, 27.01], [4.52, 4.47, 28.76], [2.67, 0.01, 28.76], [7.2, 2.24, 29.48], [7.2, 6.71, 29.48], [2.47, 4.5, 30.62], [4.73, 0.01, 30.62], [3.51, 7.51, 50.66], [3.51, 6.04, 50.66], [3.51, 5.98, 47.32], [3.51, 7.45, 47.32], [3.5, 7.48, 43.98], [3.5, 6.01, 43.98], [3.5, 6.01, 40.73], [3.5, 7.48, 40.73], [3.52, 7.48, 37.4], [3.52, 6.01, 37.41], [3.56, 5.92, 34.13], [3.56, 7.39, 34.15], [3.51, 3.04, 50.66], [3.51, 1.57, 50.66], [3.51, 1.51, 47.32], [3.51, 2.98, 47.32], [3.5, 3.01, 43.98], [3.5, 1.54, 43.98], [3.5, 1.54, 40.73], [3.5, 3.01, 40.73], [3.53, 3.01, 37.4], [3.52, 1.54, 37.41], [3.56, 1.45, 34.13], [3.56, 2.92, 34.15], [2.31, 5.28, 50.66], [2.31, 3.81, 50.66], [2.3, 3.75, 47.32], [2.3, 5.22, 47.32], [2.3, 5.25, 43.98], [2.3, 3.78, 43.98], [2.3, 3.77, 40.73], [2.3, 5.24, 40.73], [2.32, 5.25, 37.4], [2.32, 3.78, 37.4], [2.36, 3.68, 34.12], [2.36, 5.15, 34.15], [1.11, 7.51, 50.66], [1.1, 6.04, 50.66], [1.1, 5.98, 47.32], [1.1, 7.45, 47.32], [1.1, 7.48, 43.98], [1.1, 6.01, 43.98], [1.1, 6.01, 40.73], [1.1, 7.48, 40.73], [1.12, 7.48, 37.39], [1.12, 6.01, 37.38], [1.16, 5.91, 34.05], [1.16, 7.39, 34.01], [2.31, 0.81, 50.66], [2.31, 8.28, 50.66], [2.3, 8.22, 47.32], [2.3, 0.75, 47.32], [2.3, 0.78, 43.98], [2.3, 8.25, 43.98], [2.3, 8.24, 40.73], [2.3, 0.77, 40.73], [2.32, 0.78, 37.4], [2.32, 8.25, 37.4], [2.36, 8.15, 34.08], [2.36, 0.68, 34.1], [1.11, 3.04, 50.66], [1.1, 1.57, 50.66], [1.1, 1.51, 47.32], [1.1, 2.98, 47.32], [1.1, 3.01, 43.98], [1.1, 1.54, 43.98], [1.1, 1.54, 40.73], [1.1, 3.01, 40.73], [1.12, 3.01, 37.38], [1.12, 1.54, 37.38], [1.16, 1.44, 34.04], [1.16, 2.92, 34.05], [7.11, 5.28, 50.66], [7.11, 3.81, 50.66], [7.11, 3.75, 47.32], [7.11, 5.22, 47.32], [7.1, 5.25, 43.98], [7.1, 3.78, 43.98], [7.1, 3.77, 40.73], [7.1, 5.24, 40.73], [7.13, 5.25, 37.38], [7.13, 3.78, 37.38], [7.16, 3.68, 34.01], [7.16, 5.15, 33.98], [5.91, 7.51, 50.66], [5.91, 6.04, 50.66], [5.91, 5.98, 47.32], [5.91, 7.45, 47.32], [5.9, 7.48, 43.98], [5.9, 6.01, 43.98], [5.9, 6.01, 40.73], [5.9, 7.48, 40.73], [5.93, 7.48, 37.39], [5.93, 6.01, 37.39], [5.96, 5.92, 34.03], [5.96, 7.39, 34.04], [7.11, 0.81, 50.66], [7.11, 8.28, 50.66], [7.11, 8.22, 47.32], [7.11, 0.75, 47.32], [7.1, 0.78, 43.98], [7.1, 8.25, 43.98], [7.1, 8.24, 40.73], [7.1, 0.77, 40.73], [7.13, 0.78, 37.38], [7.13, 8.25, 37.38], [7.16, 8.15, 34.01], [7.16, 0.68, 33.98], [5.91, 3.04, 50.66], [5.91, 1.57, 50.66], [5.91, 1.51, 47.32], [5.91, 2.98, 47.32], [5.9, 3.01, 43.98], [5.9, 1.54, 43.98], [5.9, 1.54, 40.73], [5.9, 3.01, 40.73], [5.93, 3.01, 37.39], [5.93, 1.54, 37.39], [5.96, 1.44, 34.04], [5.96, 2.92, 34.0], [4.71, 5.28, 50.66], [4.71, 3.81, 50.66], [4.71, 3.75, 47.32], [4.71, 5.22, 47.32], [4.7, 5.25, 43.98], [4.7, 3.78, 43.98], [4.7, 3.77, 40.73], [4.7, 5.24, 40.73], [4.73, 5.25, 37.4], [4.73, 3.78, 37.4], [4.76, 3.68, 34.08], [4.76, 5.15, 34.09], [4.71, 0.81, 50.66], [4.71, 8.28, 50.66], [4.71, 8.22, 47.32], [4.71, 0.75, 47.32], [4.7, 0.78, 43.98], [4.7, 8.25, 43.98], [4.7, 8.24, 40.73], [4.7, 0.77, 40.73], [4.73, 0.78, 37.4], [4.72, 8.25, 37.4], [4.76, 8.15, 34.11], [4.76, 0.68, 34.14]], "relaxed_positions_A": [[4.72, 4.47, 6.94], [2.49, 0.01, 6.94], [7.21, 2.24, 8.1], [0.0, 6.71, 8.09], [2.7, 4.47, 8.85], [4.51, 8.94, 8.85], [0.95, 8.94, 10.59], [6.25, 4.48, 10.6], [3.6, 6.71, 11.57], [3.6, 2.23, 11.57], [6.22, 8.94, 12.58], [0.99, 4.47, 12.58], [4.59, 4.47, 14.21], [2.62, 0.0, 14.21], [0.0, 2.24, 15.2], [0.0, 6.71, 15.2], [2.62, 4.47, 16.19], [4.59, 0.0, 16.19], [0.99, 0.0, 17.81], [6.22, 4.47, 17.81], [3.6, 6.71, 18.8], [3.6, 2.24, 18.8], [6.22, 0.0, 19.79], [0.99, 4.47, 19.79], [4.59, 4.47, 21.42], [2.62, 0.0, 21.42], [0.0, 2.24, 22.4], [0.0, 6.71, 22.4], [2.62, 4.47, 23.39], [4.59, 0.0, 23.39], [0.99, 0.0, 25.02], [6.22, 4.47, 25.02], [3.6, 6.71, 26.06], [3.6, 2.24, 26.06], [6.27, 0.01, 27.04], [0.94, 4.47, 27.04], [4.55, 4.47, 28.74], [2.66, 0.0, 28.74], [7.21, 2.24, 29.59], [7.21, 6.71, 29.57], [2.52, 4.48, 30.65], [4.69, 0.0, 30.65], [3.53, 7.43, 50.57], [3.53, 5.96, 50.57], [3.53, 5.9, 47.23], [3.53, 7.37, 47.23], [3.52, 7.41, 43.89], [3.52, 5.94, 43.89], [3.52, 5.93, 40.64], [3.52, 7.4, 40.64], [3.53, 7.48, 37.39], [3.53, 6.01, 37.4], [3.55, 5.91, 34.17], [3.55, 7.38, 34.2], [3.53, 2.96, 50.57], [3.53, 1.49, 50.57], [3.53, 1.43, 47.23], [3.53, 2.9, 47.23], [3.52, 2.94, 43.89], [3.52, 1.47, 43.89], [3.52, 1.46, 40.64], [3.52, 2.93, 40.64], [3.53, 3.01, 37.39], [3.53, 1.54, 37.4], [3.55, 1.44, 34.17], [3.55, 2.91, 34.2], [2.33, 5.2, 50.57], [2.33, 3.73, 50.57], [2.33, 3.67, 47.23], [2.33, 5.14, 47.23], [2.32, 5.17, 43.89], [2.32, 3.7, 43.89], [2.32, 3.7, 40.64], [2.32, 5.17, 40.64], [2.33, 5.25, 37.38], [2.33, 3.78, 37.38], [2.35, 3.68, 34.12], [2.35, 5.15, 34.17], [1.13, 7.43, 50.57], [1.13, 5.96, 50.57], [1.13, 5.9, 47.23], [1.13, 7.37, 47.23], [1.12, 7.41, 43.89], [1.12, 5.94, 43.89], [1.12, 5.93, 40.64], [1.12, 7.4, 40.64], [1.13, 7.48, 37.36], [1.13, 6.01, 37.35], [1.15, 5.91, 34.02], [1.15, 7.38, 33.97], [2.33, 0.73, 50.57], [2.33, 8.2, 50.57], [2.33, 8.14, 47.23], [2.33, 0.67, 47.23], [2.32, 0.7, 43.89], [2.32, 8.17, 43.89], [2.32, 8.17, 40.64], [2.32, 0.7, 40.64], [2.33, 0.78, 37.38], [2.33, 8.25, 37.38], [2.35, 8.14, 34.1], [2.35, 0.67, 34.11], [1.13, 2.96, 50.57], [1.13, 1.49, 50.57], [1.13, 1.43, 47.23], [1.13, 2.9, 47.23], [1.12, 2.94, 43.89], [1.12, 1.47, 43.89], [1.12, 1.46, 40.64], [1.12, 2.93, 40.64], [1.13, 3.01, 37.35], [1.13, 1.54, 37.35], [1.15, 1.44, 34.0], [1.15, 2.91, 34.0], [7.13, 5.2, 50.57], [7.13, 3.73, 50.57], [7.13, 3.67, 47.23], [7.13, 5.14, 47.23], [7.12, 5.17, 43.89], [7.12, 3.7, 43.89], [7.13, 3.7, 40.64], [7.13, 5.17, 40.64], [7.13, 5.25, 37.34], [7.13, 3.78, 37.34], [7.15, 3.67, 33.96], [7.15, 5.15, 33.91], [5.93, 7.43, 50.57], [5.93, 5.96, 50.57], [5.93, 5.9, 47.23], [5.93, 7.37, 47.23], [5.92, 7.41, 43.89], [5.92, 5.94, 43.89], [5.93, 5.93, 40.64], [5.93, 7.4, 40.64], [5.93, 7.48, 37.36], [5.93, 6.01, 37.35], [5.95, 5.91, 34.01], [5.95, 7.38, 34.01], [7.13, 0.73, 50.57], [7.13, 8.2, 50.57], [7.13, 8.14, 47.23], [7.13, 0.67, 47.23], [7.12, 0.7, 43.89], [7.12, 8.17, 43.89], [7.13, 8.17, 40.64], [7.13, 0.7, 40.64], [7.13, 0.78, 37.34], [7.13, 8.25, 37.33], [7.15, 8.14, 33.96], [7.15, 0.68, 33.91], [5.93, 2.96, 50.57], [5.93, 1.49, 50.57], [5.93, 1.43, 47.23], [5.93, 2.9, 47.23], [5.92, 2.94, 43.89], [5.92, 1.47, 43.89], [5.93, 1.46, 40.64], [5.93, 2.93, 40.64], [5.93, 3.01, 37.36], [5.93, 1.54, 37.36], [5.95, 1.44, 34.02], [5.95, 2.91, 33.98], [4.73, 5.2, 50.57], [4.73, 3.73, 50.57], [4.73, 3.67, 47.23], [4.73, 5.14, 47.23], [4.72, 5.17, 43.89], [4.72, 3.7, 43.89], [4.72, 3.7, 40.64], [4.72, 5.17, 40.64], [4.73, 5.25, 37.38], [4.73, 3.78, 37.39], [4.75, 3.67, 34.1], [4.75, 5.14, 34.12], [4.73, 0.73, 50.57], [4.73, 8.2, 50.57], [4.73, 8.14, 47.23], [4.73, 0.67, 47.23], [4.72, 0.7, 43.89], [4.72, 8.17, 43.89], [4.72, 8.17, 40.64], [4.72, 0.7, 40.64], [4.73, 0.78, 37.38], [4.73, 8.25, 37.39], [4.75, 8.15, 34.13], [4.76, 0.68, 34.18]], "largest_force_eV_per_A": 0.058}, "run_times": ["structure search with the learned potential PET-MAD and D3 (186 atoms): 1,174 s on 16 vCPUs (AMD EPYC).", "r²SCAN+rVV10 potentials and edges of a bulk crystal in our DFT code, 2 runs (4 to 6 atoms): 3 to 13 s each on 16 vCPUs (AMD EPYC, Intel Xeon).", "HSE06 band edges of a bulk crystal in our DFT code, 2 runs (4 to 6 atoms): 4 to 25 s each on 16 vCPUs (AMD EPYC).", "r²SCAN+rVV10 relaxation of a slab in our DFT code, 3 runs (42 to 186 atoms): 39 to 315 s each on 16 vCPUs (AMD EPYC, Intel Xeon).", "r²SCAN+rVV10 single point of a slab in our DFT code, 3 runs (42 to 186 atoms): 53 to 210 s each on 16 vCPUs (AMD EPYC, Intel Xeon)."]}